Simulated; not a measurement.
{"material": "amorphous As₃₈S₆₂", "family": "chalcogenide glasses", "design": {"Ge": 0, "As": 38, "Sb": 0, "Si": 0, "Ga": 0, "chalcogens": {"S": 100}}, "nominal_atomic_percent": {"As": 38, "S": 62.0}, "method": "One small cell of this glass, which a learned potential quenched from the melt. r²SCAN-D3 in the DFT code relaxed the atoms without spin, in a cell whose volume the potential had set, and HSE06 was run on the result. A gap lies between a cell's highest filled and lowest empty levels at Γ. The gap without tail states leaves about four orbitals per hundred atoms out of each band. The formation energy is from the elements' crystals, with no correction. The quench is many orders of magnitude faster than any real melt's, and the glass has no hydrogen or pores, so a deposited film may be denser or lighter. This composition may crystallise or unmix when it is really melted. In tests r²SCAN-D3 lowered the potential's resting cells by 20 to 75 meV/atom, so the potential's structures are approximate.", "check_against_measurements": "None of these values has been checked against measurements.", "atoms_in_the_cell": {"As": 30, "S": 49}, "shows_crystalline_order": false, "formation_energy_ev_per_atom": -0.071, "r2scan_gap_ev": 1.467, "r2scan_gap_without_tail_states_ev": 2.221, "hse06_gap_ev": 2.098, "hse06_gap_without_tail_states_ev": 2.829, "relaxation": {"converged": true, "steps": 23, "energy_change_ev": -1.902, "largest_force_left_ev_per_angstrom": 0.049}, "structure_from_the_learned_potential": {"cubic_cell_side_angstrom": 12.93, "positions_angstrom": {"As": [[4.011, 3.702, 12.516], [8.273, 11.889, 9.426], [10.096, 9.543, 7.438], [4.505, 6.789, 8.222], [8.649, 11.252, 4.572], [2.403, 0.231, 9.136], [12.196, 8.5, 12.244], [2.67, 7.569, 11.923], [7.469, 2.354, 8.991], [7.36, 5.452, 9.451], [11.935, 2.176, 1.058], [3.995, 4.062, 2.867], [3.215, 4.157, 6.191], [6.372, 2.963, 4.917], [11.819, 7.886, 4.842], [5.057, 1.054, 2.117], [0.582, 3.317, 9.874], [11.886, 5.187, 2.87], [11.325, 2.492, 7.543], [0.672, 11.202, 0.55], [5.225, 11.064, 9.087], [9.396, 3.958, 0.716], [2.597, 0.591, 12.928], [10.845, 9.965, 2.267], [9.293, 8.106, 10.598], [2.58, 10.719, 6.596], [4.18, 10.575, 1.875], [11.316, 12.489, 6.59], [1.161, 6.967, 9.186], [4.548, 8.34, 5.112]], "S": [[4.196, 2.321, 5.216], [12.703, 1.315, 6.199], [9.013, 9.184, 5.489], [0.908, 11.238, 5.111], [2.46, 7.15, 7.303], [11.526, 4.085, 12.816], [3.128, 12.869, 7.015], [2.487, 5.691, 10.534], [11.933, 5.643, 5.106], [12.474, 3.013, 3.115], [1.824, 8.892, 10.27], [2.033, 2.786, 0.291], [0.831, 7.182, 0.285], [9.024, 7.734, 8.386], [5.423, 8.607, 1.809], [9.619, 5.002, 2.737], [10.534, 8.198, 0.837], [3.225, 10.313, 12.841], [2.588, 2.491, 9.099], [6.743, 12.136, 7.767], [5.74, 2.38, 0.408], [1.092, 8.045, 4.193], [9.575, 0.888, 7.168], [12.035, 1.592, 9.504], [6.118, 3.707, 10.234], [11.325, 11.648, 0.849], [6.902, 1.294, 3.438], [0.047, 4.501, 8.092], [1.65, 12.764, 1.916], [9.072, 3.969, 9.15], [4.371, 12.843, 10.229], [4.311, 10.587, 5.146], [7.935, 6.433, 11.409], [1.14, 9.959, 3.519], [5.175, 5.07, 6.866], [5.701, 8.344, 7.066], [5.825, 12.029, 1.227], [6.097, 4.666, 3.445], [0.814, 12.706, 11.762], [12.114, 8.542, 7.0], [8.056, 0.896, 10.638], [6.308, 8.413, 3.641], [2.837, 5.367, 4.287], [11.258, 6.968, 10.832], [9.708, 1.822, 1.367], [3.884, 5.442, 1.045], [10.734, 12.131, 4.424], [8.674, 10.557, 2.417], [6.853, 10.516, 10.566]]}}, "structure_relaxed_by_dft": {"cubic_cell_side_angstrom": 12.93, "positions_angstrom": {"As": [[3.859, 3.687, 12.579], [8.547, 12.303, 9.387], [10.087, 9.513, 7.352], [4.611, 6.704, 8.201], [8.195, 11.129, 4.44], [2.509, 0.062, 9.247], [12.298, 8.717, 12.324], [2.828, 7.872, 12.088], [7.293, 2.666, 9.114], [7.35, 5.747, 9.617], [11.699, 2.227, 0.987], [4.095, 3.898, 2.935], [3.572, 3.88, 6.343], [6.799, 2.856, 4.638], [11.826, 7.738, 4.728], [4.928, 0.855, 2.079], [0.766, 3.318, 10.111], [11.667, 5.091, 2.864], [11.773, 2.034, 7.908], [0.448, 11.26, 0.746], [5.542, 11.325, 8.856], [9.11, 4.049, 0.733], [2.489, 0.556, 0.102], [10.763, 10.097, 2.366], [9.496, 8.346, 10.542], [2.583, 10.831, 6.54], [4.143, 10.398, 1.696], [10.526, 12.768, 6.4], [1.174, 6.812, 9.036], [4.527, 8.387, 5.137]], "S": [[4.763, 2.175, 5.428], [12.569, 0.849, 6.19], [9.051, 9.168, 5.386], [0.863, 11.172, 5.003], [2.576, 6.833, 7.218], [11.268, 4.233, 12.896], [3.054, 0.04, 7.02], [2.176, 5.235, 10.283], [11.745, 5.526, 5.128], [12.292, 2.941, 3.094], [2.005, 8.663, 10.119], [1.884, 2.724, 0.289], [0.951, 7.452, 0.38], [9.055, 7.773, 8.391], [5.376, 8.457, 1.859], [9.4, 4.999, 2.798], [10.666, 8.3, 0.924], [3.527, 10.035, 12.448], [2.709, 2.314, 9.49], [7.112, 12.503, 7.622], [5.502, 2.258, 0.343], [1.141, 7.889, 4.298], [9.701, 1.945, 7.062], [12.013, 1.04, 9.733], [6.288, 4.047, 10.643], [11.203, 11.82, 0.949], [6.857, 1.037, 3.257], [12.81, 3.959, 8.022], [1.578, 12.773, 2.052], [8.917, 4.276, 8.87], [4.606, 12.916, 10.159], [4.312, 10.667, 5.111], [8.159, 6.779, 11.481], [1.257, 9.797, 3.547], [5.446, 4.937, 7.033], [5.73, 8.308, 7.051], [5.731, 11.901, 1.077], [6.225, 4.583, 3.338], [0.766, 12.547, 11.858], [12.073, 8.524, 6.842], [8.13, 1.223, 10.639], [6.29, 8.519, 3.688], [2.958, 5.057, 4.465], [11.48, 7.213, 10.831], [9.477, 1.855, 1.221], [3.765, 5.322, 1.223], [9.967, 12.621, 4.271], [8.532, 10.421, 2.327], [7.126, 10.799, 10.386]]}}, "run_times": ["a learned potential's quench at 0.5 K/ps in LAMMPS, 4 melts to a run, 4 runs (400 atoms): 4,332 to 5,053 s each on 4 vCPUs (AMD EPYC, Intel Xeon).", "a learned potential's quench of 6 small cells in LAMMPS (79 atoms): 209 s on 4 vCPUs (Intel Xeon).", "r²SCAN-D3 relaxation, 6 runs (79 atoms): 98 to 301 s each on 16 vCPUs (AMD EPYC, Intel Xeon).", "r²SCAN-D3 single point, 6 runs (79 atoms): 7 to 14 s each on 16 vCPUs (AMD EPYC).", "HSE06 single point, 6 runs (79 atoms): 19 to 25 s each on 16 vCPUs (AMD EPYC)."]}